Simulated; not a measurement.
{"material": "P6₃/mmc BN(0001) on C2/c CaGa₄O₇(20-1)", "family": "junctions of semiconductors and insulators", "design": {"substrate": "CaGa4O7", "film": "BN", "fit": 1}, "method": "One abrupt interface between two stoichiometric slabs in vacuum, at 0 K, with the film strained to the substrate. Indices are on the axes of each space group's standard setting. Each crystal was relaxed beforehand in r²SCAN+rVV10 in VASP. The learned potential PET-MAD ranked its faces and endings, and with D3 chose the arrangement, and but for magnetic metals and some other magnets set the film's thinning and inner displacements and each slab's far face, which DFT holds as they are. r²SCAN+rVV10 in our DFT code (PAW, 480 eV, dipole correction) relaxed up to 6 Å on each side of the interface, and the same atoms of each slab alone, for up to three pairs of endings. The values are those of the pair with the highest work of separation less the cost of its two cuts, which is the potential's less what the bare slabs gain in DFT. Band edges are those of the unstrained bulk crystals in HSE06, plus any spin–orbit shift from r²SCAN in VASP, lined up by the atoms' potentials in each slab's middle, and followed to the interface along any field there.", "check_against_measurements": {"summary": "The valence offsets were compared with published measurements on 103 pairs, whatever face was measured, and the conduction offsets on 40, many of them derived from measured gaps. They were 0.91 and 0.93 eV off (root mean square). Half of the valence offsets were within 0.38 eV, but 19 missed by over 1 eV, and the worst by 3.9 eV. Sorted afterwards, those with a face that is said to be made neutral by a partly filled plane, or with a warning of a field, did no better than predicting no change, and those with a gap of over 6 eV were about 1.2 eV off. The work and the dipole are unchecked. About a fifth of the library was added after this comparison: most of its magnets, ordered alloys and semimetals, every crystal of over 24 atoms, and those with Pr, Nd or a noble gas.", "properties": {"valence offset": {"bar": "missed, with a mean error in a change of 0.92 eV, against a bar of 0.35 and 1.76 for predicting no change", "least_change_taken_as_resolved": "0.95 eV"}, "conduction offset": {"bar": "missed, with a mean error in a change of 0.70 eV, against a bar of 0.35 and 1.42 for predicting no change", "least_change_taken_as_resolved": "0.95 eV"}}}, "warnings": ["Nothing tests how far the two crystals would react in time, or whether this interface could be grown. Other faces, endings or oxygen contents can give very different values."], "caution": "Some of these results are doubtful; see the notes after them.", "substrate": {"formula": "CaGa4O7", "space_group": "C2/c", "lattice_lengths_A": [13.099, 9.117, 5.619], "face": "(20-1)", "cells_in_the_ending": 1, "outer_planes_before_relaxing": "Ga₂, O₂ at 0.6 Å, CaO₂ at 1.1 Å, O₂ at 1.6 Å (the cut goes through a plane of Ga₄, and leaves it partly filled, with Ga₂)", "on_the_relaxed_bare_face": "each element's outermost atom lies at a depth of 0.0 Å for O, 0.7 Å for Ga and 1.7 Å for Ca", "hse06_gap_eV": 4.48, "r2scan_rvv10_gap_without_spin_orbit_coupling_eV": 3.27, "spin_orbit_coupling_included": true, "bare_ionisation_energy_eV": 7.57, "bare_electron_affinity_eV": 3.09}, "film": {"formula": "BN", "space_group": "P6_3/mmc", "lattice_lengths_A": [2.502, 2.502, 6.471], "face": "(0001)", "cells_in_the_ending": 1, "outer_planes_before_relaxing": "BN, BN at 3.2 Å", "on_the_relaxed_bare_face": "each element's outermost atom lies at a depth of 0.0 Å for N and 0.1 Å for B", "note": "The lattice lengths are the unstrained crystal's, and the bare levels the strained film's.", "hse06_gap_eV": 5.52, "r2scan_rvv10_gap_without_spin_orbit_coupling_eV": 4.72, "spin_orbit_coupling_included": false, "bare_ionisation_energy_eV": 6.42, "bare_electron_affinity_eV": 0.9}, "fit": "13 cells of BN(0001) on 1 of CaGa₄O₇(20-1), with [2-750] along [112], in 68.0 Å² and 252 atoms; the film is strained by +1.1% and −4.6% in the plane and −0.8% along its normal", "values": {"valence_offset_eV": 0.16, "conduction_offset_eV": 1.2, "work_of_separation_J_per_m2": 0.29, "shortest_distance_across_A": 2.38, "interface_dipole_eV": -0.99, "alignment": "staggered (type II), with the lower conduction edge in CaGa₄O₇ and the higher valence edge in BN"}, "standard_errors": {}, "definitions": {"valence_offset_eV": "The film's valence edge less the substrate's.", "conduction_offset_eV": "The film's conduction edge less the substrate's.", "work_of_separation_J_per_m2": "The energy to part the interface into two relaxed slabs, with the film still strained.", "shortest_distance_across_A": "The shortest distance between an atom of the substrate and one of the film.", "interface_dipole_eV": "How far joining raises the film's levels against the substrate's, from where a common vacuum level puts them."}, "search": ["the learned potential PET-MAD, with D3's dispersion, relaxed 32 placings, and has a work of separation of 0.27 J/m² for this one", "CaGa₄O₇ ends, before relaxing and in one cell of its face, in Ga₂, O₂ at 0.6 Å, CaO₂ at 1.1 Å, O₂ at 1.6 Å (the cut goes through a plane of Ga₄, and leaves it partly filled, with Ga₂)", "BN ends, before relaxing and in one cell of its face, in BN, BN at 3.2 Å"], "other_endings": [], "bonding": "shortest distance across 2.38 Å (N–Ga, the film's atom first); contacts within 1.17 times their covalent radii and 0.7 Å of both atoms' shortest: none", "structure": {"cell_A": [[8.737, 0.0, 0.0], [3.98, 7.778, 0.0], [0.0, 0.0, 51.84]], "symbols": "Ga Ga O O O Ca O O O O Ga Ga Ga Ga O O O Ca O O O O Ga Ga Ga Ga O O O Ca O O O O Ga Ga Ga Ga O O O Ca O O O O Ga Ga Ga Ga O O O Ca O O O O Ga Ga Ga Ga O O O Ca O O O O Ga Ga Ga Ga O O O Ca O O O O Ga Ga Ga Ga O O O Ca O O O O Ga Ga B N B N B N B N B N B N B N B N B N B N B N B N B N B N B N B N B N B N B N B N B N B N B N B N B N B N B N B N B N B N B N B N B N B N B N B N B N B N B N B N B N B N B N B N B N B N B N B N B N B N B N B N B N B N B N B N B N B N B N B N B N B N B N B N B N B N B N B N B N B N B N B N B N B N B N B N B N B N", "substrate_atoms": 96, "positions_from_the_learned_potential_A": [[7.33, 5.47, 7.75], [5.01, 7.26, 7.66], [6.1, 6.18, 6.73], [1.76, 1.06, 8.06], [3.52, 6.62, 8.31], [4.21, 1.07, 8.57], [8.73, 6.38, 8.41], [7.61, 4.02, 8.78], [4.65, 3.27, 9.08], [6.4, 1.18, 9.14], [6.32, 2.95, 9.65], [9.12, 5.04, 9.7], [11.44, 7.6, 9.6], [1.41, 1.77, 9.75], [10.17, 3.58, 9.95], [3.01, 1.19, 10.45], [8.84, 0.71, 10.59], [3.53, 4.3, 10.67], [10.7, 6.25, 10.65], [8.19, 5.68, 11.21], [6.59, 3.27, 11.44], [5.1, 5.8, 11.61], [6.69, 4.99, 12.05], [9.57, 6.57, 12.1], [4.61, 7.48, 12.08], [3.53, 1.27, 12.17], [5.1, 0.45, 12.56], [3.7, 3.01, 12.71], [2.01, 0.55, 13.0], [6.73, 1.92, 13.26], [11.94, 7.7, 13.26], [10.11, 5.5, 13.53], [7.18, 5.1, 13.81], [8.79, 2.7, 14.0], [8.82, 4.47, 14.42], [11.51, 6.37, 14.45], [1.27, 1.45, 14.46], [3.96, 3.34, 14.49], [3.99, 5.12, 14.91], [5.6, 2.72, 15.1], [2.67, 2.31, 15.38], [6.05, 5.89, 15.65], [0.84, 0.11, 15.65], [10.77, 7.27, 15.91], [9.07, 4.85, 16.2], [7.67, 7.37, 16.39], [9.26, 6.58, 16.81], [8.2, 0.34, 16.83], [3.13, 1.24, 16.85], [6.05, 2.78, 16.88], [7.64, 2.0, 17.29], [6.24, 4.52, 17.48], [4.54, 2.1, 17.77], [9.27, 3.47, 18.03], [1.75, 1.47, 18.03], [3.91, 7.05, 18.3], [9.72, 6.64, 18.58], [2.58, 4.25, 18.77], [11.35, 6.02, 19.19], [1.32, 0.14, 19.22], [3.8, 3.0, 19.23], [6.49, 4.89, 19.26], [6.52, 6.66, 19.68], [8.13, 4.27, 19.87], [5.2, 3.86, 20.15], [8.58, 7.44, 20.42], [3.37, 1.66, 20.42], [0.6, 0.96, 20.72], [11.59, 6.35, 20.98], [6.24, 1.16, 21.16], [7.79, 0.3, 21.57], [2.0, 1.81, 21.63], [5.71, 2.83, 21.62], [8.6, 4.36, 21.62], [10.13, 3.45, 22.07], [8.88, 6.1, 22.18], [7.02, 3.88, 22.44], [2.88, 4.94, 22.94], [4.44, 3.05, 22.96], [2.52, 0.79, 23.15], [8.24, 0.41, 23.34], [4.88, 5.77, 23.67], [5.12, 7.54, 23.98], [3.98, 1.66, 24.07], [6.19, 4.6, 23.98], [8.92, 6.52, 23.96], [5.32, 0.46, 24.42], [9.97, 5.14, 24.66], [7.44, 5.82, 24.85], [7.36, 1.2, 25.27], [6.81, 3.34, 25.15], [3.33, 2.4, 25.58], [0.93, 0.32, 25.72], [9.04, 2.9, 26.41], [1.74, 1.89, 26.11], [8.48, 4.27, 25.39], [7.54, 5.51, 45.11], [7.13, 6.89, 45.11], [7.14, 6.94, 41.81], [7.55, 5.56, 41.81], [7.54, 5.54, 38.51], [7.12, 6.92, 38.51], [7.13, 6.92, 35.3], [7.54, 5.55, 35.3], [7.54, 5.52, 32.13], [7.13, 6.9, 32.13], [7.15, 6.94, 28.72], [7.57, 5.56, 28.86], [6.99, 3.12, 45.11], [6.57, 4.49, 45.11], [6.59, 4.55, 41.81], [7.0, 3.17, 41.81], [6.98, 3.15, 38.51], [6.57, 4.53, 38.51], [6.57, 4.53, 35.3], [6.99, 3.15, 35.3], [6.98, 3.13, 32.06], [6.57, 4.51, 32.12], [6.59, 4.54, 28.74], [7.0, 3.16, 28.74], [6.43, 0.72, 45.11], [6.02, 2.1, 45.11], [6.04, 2.15, 41.81], [6.45, 0.78, 41.81], [6.43, 0.76, 38.51], [6.02, 2.13, 38.51], [6.02, 2.14, 35.3], [6.43, 0.76, 35.3], [6.43, 0.74, 31.87], [6.02, 2.12, 31.87], [6.05, 2.17, 28.39], [6.48, 0.79, 28.19], [5.22, 4.91, 45.11], [4.8, 6.29, 45.11], [4.82, 6.34, 41.81], [5.23, 4.96, 41.81], [5.21, 4.94, 38.51], [4.8, 6.32, 38.51], [4.8, 6.33, 35.3], [5.22, 4.95, 35.3], [5.21, 4.92, 31.99], [4.8, 6.3, 32.05], [4.83, 6.34, 28.63], [5.24, 4.96, 28.56], [4.66, 2.52, 45.11], [4.25, 3.9, 45.11], [4.27, 3.95, 41.81], [4.68, 2.57, 41.81], [4.66, 2.55, 38.51], [4.25, 3.93, 38.51], [4.25, 3.93, 35.3], [4.66, 2.55, 35.3], [4.66, 2.53, 31.82], [4.25, 3.91, 31.8], [4.27, 3.95, 28.36], [4.69, 2.57, 28.31], [4.11, 0.12, 45.11], [3.7, 1.5, 45.11], [3.71, 1.55, 41.81], [4.13, 0.18, 41.81], [4.11, 0.16, 38.51], [3.7, 1.53, 38.51], [3.7, 1.54, 35.3], [4.11, 0.16, 35.3], [4.11, 0.14, 31.94], [3.69, 1.51, 31.87], [3.72, 1.55, 28.34], [4.12, 0.17, 28.41], [2.89, 4.31, 45.11], [11.22, 5.69, 45.11], [11.23, 5.74, 41.81], [2.91, 4.37, 41.81], [2.89, 4.35, 38.51], [11.22, 5.72, 38.51], [11.22, 5.73, 35.3], [2.89, 4.35, 35.3], [2.89, 4.33, 31.85], [11.22, 5.7, 31.8], [11.24, 5.74, 28.35], [2.9, 4.36, 28.34], [2.34, 1.92, 45.11], [1.93, 3.3, 45.11], [1.94, 3.35, 41.81], [2.36, 1.97, 41.81], [2.34, 1.95, 38.51], [1.93, 3.33, 38.51], [1.93, 3.33, 35.3], [2.34, 1.96, 35.3], [2.34, 1.93, 32.02], [1.93, 3.31, 31.99], [1.93, 3.37, 28.59], [2.32, 1.95, 28.44], [5.77, 7.3, 45.11], [1.38, 0.9, 45.11], [1.39, 0.96, 41.81], [5.78, 7.36, 41.81], [5.77, 7.34, 38.51], [1.37, 0.94, 38.51], [1.38, 0.94, 35.3], [5.77, 7.34, 35.3], [5.77, 7.32, 32.13], [1.37, 0.92, 32.17], [1.38, 0.94, 28.81], [5.79, 7.35, 28.87], [9.31, 3.71, 45.11], [8.9, 5.09, 45.11], [8.91, 5.14, 41.81], [9.32, 3.77, 41.81], [9.31, 3.75, 38.51], [8.89, 5.12, 38.51], [8.9, 5.13, 35.3], [9.31, 3.75, 35.3], [9.31, 3.73, 32.09], [8.9, 5.11, 32.09], [8.93, 5.15, 28.76], [9.35, 3.78, 28.98], [8.76, 1.32, 45.11], [8.34, 2.7, 45.11], [8.36, 2.75, 41.81], [8.77, 1.37, 41.81], [8.75, 1.35, 38.51], [8.34, 2.73, 38.51], [8.34, 2.74, 35.3], [8.76, 1.36, 35.3], [8.75, 1.33, 32.11], [8.34, 2.71, 32.17], [8.37, 2.76, 28.88], [8.75, 1.36, 28.92], [3.45, 6.71, 45.11], [7.79, 0.31, 45.11], [7.81, 0.36, 41.81], [3.46, 6.76, 41.81], [12.18, 6.74, 38.51], [7.79, 0.34, 38.51], [7.79, 0.34, 35.3], [12.18, 6.74, 35.3], [3.44, 6.72, 31.92], [7.79, 0.32, 31.97], [7.82, 0.36, 28.53], [3.47, 6.76, 28.44], [9.86, 6.11, 45.11], [9.45, 7.49, 45.11], [9.46, 7.54, 41.81], [9.88, 6.16, 41.81], [9.86, 6.14, 38.51], [9.45, 7.52, 38.51], [9.45, 7.52, 35.3], [9.86, 6.14, 35.3], [9.86, 6.12, 31.89], [9.44, 7.5, 31.82], [9.47, 7.53, 28.29], [9.87, 6.15, 28.39]], "relaxed_positions_A": [[7.33, 5.47, 7.75], [5.01, 7.26, 7.66], [6.1, 6.18, 6.73], [1.76, 1.06, 8.06], [3.52, 6.62, 8.31], [4.21, 1.07, 8.57], [8.73, 6.38, 8.41], [7.61, 4.02, 8.78], [4.65, 3.27, 9.08], [6.4, 1.18, 9.14], [6.32, 2.95, 9.65], [9.12, 5.04, 9.7], [11.44, 7.6, 9.6], [1.41, 1.77, 9.75], [10.17, 3.58, 9.95], [3.01, 1.19, 10.45], [8.84, 0.71, 10.59], [3.53, 4.3, 10.67], [10.7, 6.25, 10.65], [8.19, 5.68, 11.21], [6.59, 3.27, 11.44], [5.1, 5.8, 11.61], [6.69, 4.99, 12.05], [9.57, 6.57, 12.1], [4.61, 7.48, 12.08], [3.53, 1.27, 12.17], [5.1, 0.45, 12.56], [3.7, 3.01, 12.71], [2.01, 0.55, 13.0], [6.73, 1.92, 13.26], [11.94, 7.7, 13.26], [10.11, 5.5, 13.53], [7.18, 5.1, 13.81], [8.79, 2.7, 14.0], [8.82, 4.47, 14.42], [11.51, 6.37, 14.45], [1.27, 1.45, 14.46], [3.96, 3.34, 14.49], [3.99, 5.12, 14.91], [5.6, 2.72, 15.1], [2.67, 2.31, 15.38], [6.05, 5.89, 15.65], [0.84, 0.11, 15.65], [10.77, 7.27, 15.91], [9.07, 4.85, 16.2], [7.67, 7.37, 16.39], [9.26, 6.58, 16.81], [8.2, 0.34, 16.83], [3.13, 1.24, 16.85], [6.05, 2.78, 16.88], [7.64, 2.0, 17.29], [6.24, 4.52, 17.48], [4.54, 2.1, 17.77], [9.27, 3.47, 18.03], [1.75, 1.47, 18.03], [3.91, 7.05, 18.3], [9.72, 6.64, 18.58], [2.58, 4.25, 18.77], [11.35, 6.02, 19.19], [1.32, 0.14, 19.22], [3.8, 3.0, 19.23], [6.49, 4.89, 19.26], [6.52, 6.66, 19.68], [8.13, 4.27, 19.87], [5.2, 3.86, 20.15], [8.58, 7.44, 20.42], [3.37, 1.66, 20.42], [0.6, 0.96, 20.72], [11.59, 6.35, 20.98], [6.24, 1.17, 21.16], [7.79, 0.31, 21.57], [2.0, 1.81, 21.63], [5.71, 2.83, 21.62], [8.6, 4.36, 21.62], [10.13, 3.45, 22.07], [8.88, 6.1, 22.17], [7.01, 3.87, 22.44], [2.86, 4.95, 22.94], [4.44, 3.06, 22.95], [2.52, 0.79, 23.14], [8.25, 0.42, 23.34], [4.86, 5.78, 23.65], [5.12, 7.54, 23.98], [3.98, 1.67, 24.07], [6.17, 4.6, 23.98], [8.91, 6.53, 23.95], [5.32, 0.46, 24.4], [9.96, 5.14, 24.66], [7.42, 5.83, 24.83], [7.36, 1.21, 25.28], [6.79, 3.35, 25.14], [3.33, 2.41, 25.57], [0.95, 0.31, 25.72], [9.01, 2.87, 26.37], [1.75, 1.88, 26.13], [8.46, 4.27, 25.38], [7.56, 5.55, 45.08], [7.15, 6.93, 45.08], [7.16, 6.98, 41.77], [7.57, 5.6, 41.78], [7.55, 5.58, 38.48], [7.14, 6.96, 38.48], [7.15, 6.96, 35.27], [7.56, 5.58, 35.27], [7.53, 5.51, 32.13], [7.12, 6.89, 32.13], [7.16, 6.95, 28.72], [7.58, 5.58, 28.87], [7.01, 3.15, 45.08], [6.59, 4.53, 45.08], [6.61, 4.58, 41.77], [7.02, 3.21, 41.78], [7.0, 3.19, 38.48], [6.59, 4.56, 38.48], [6.59, 4.57, 35.27], [7.01, 3.19, 35.27], [6.98, 3.11, 32.05], [6.56, 4.49, 32.11], [6.6, 4.55, 28.77], [7.01, 3.17, 28.76], [6.45, 0.76, 45.08], [6.04, 2.14, 45.08], [6.06, 2.19, 41.77], [6.47, 0.81, 41.78], [6.45, 0.79, 38.48], [6.04, 2.17, 38.48], [6.04, 2.18, 35.27], [6.45, 0.8, 35.27], [6.43, 0.72, 31.84], [6.02, 2.1, 31.84], [6.06, 2.18, 28.42], [6.49, 0.79, 28.22], [5.24, 4.95, 45.08], [4.82, 6.33, 45.08], [4.84, 6.38, 41.77], [5.25, 5.0, 41.78], [5.23, 4.98, 38.48], [4.82, 6.36, 38.48], [4.82, 6.36, 35.27], [5.24, 4.99, 35.27], [5.21, 4.91, 31.97], [4.79, 6.29, 32.04], [4.84, 6.35, 28.66], [5.25, 4.97, 28.59], [4.68, 2.56, 45.08], [4.27, 3.93, 45.08], [4.29, 3.99, 41.77], [4.7, 2.61, 41.78], [4.68, 2.59, 38.48], [4.27, 3.97, 38.48], [4.27, 3.97, 35.27], [4.68, 2.59, 35.27], [4.66, 2.52, 31.79], [4.25, 3.9, 31.77], [4.28, 3.96, 28.37], [4.7, 2.58, 28.32], [4.13, 0.16, 45.08], [3.72, 1.54, 45.08], [3.73, 1.59, 41.77], [4.15, 0.22, 41.78], [4.13, 0.2, 38.48], [3.71, 1.57, 38.48], [3.72, 1.58, 35.27], [4.13, 0.2, 35.27], [4.1, 0.12, 31.91], [3.69, 1.5, 31.84], [3.73, 1.56, 28.34], [4.13, 0.18, 28.4], [2.91, 4.35, 45.08], [11.24, 5.73, 45.08], [11.25, 5.78, 41.77], [2.93, 4.4, 41.78], [2.91, 4.38, 38.48], [11.23, 5.76, 38.48], [11.24, 5.77, 35.27], [2.91, 4.39, 35.27], [2.89, 4.31, 31.82], [11.21, 5.69, 31.76], [11.25, 5.75, 28.36], [2.91, 4.37, 28.34], [2.36, 1.96, 45.08], [1.95, 3.34, 45.08], [1.96, 3.39, 41.77], [2.38, 2.01, 41.78], [2.36, 1.99, 38.48], [1.94, 3.37, 38.48], [1.95, 3.37, 35.27], [2.36, 1.99, 35.27], [2.33, 1.92, 32.01], [1.92, 3.3, 31.97], [1.94, 3.38, 28.58], [2.33, 1.96, 28.44], [5.79, 7.34, 45.08], [1.4, 0.94, 45.08], [1.41, 0.99, 41.77], [5.8, 7.4, 41.78], [5.78, 7.38, 38.48], [1.39, 0.97, 38.48], [1.4, 0.98, 35.27], [5.79, 7.38, 35.27], [5.76, 7.3, 32.13], [1.37, 0.9, 32.16], [1.39, 0.95, 28.81], [5.8, 7.36, 28.89], [9.33, 3.75, 45.08], [8.92, 5.13, 45.08], [8.93, 5.18, 41.77], [9.34, 3.81, 41.78], [9.32, 3.79, 38.48], [8.91, 5.16, 38.48], [8.92, 5.17, 35.27], [9.33, 3.79, 35.27], [9.3, 3.71, 32.09], [8.9, 5.1, 32.07], [8.94, 5.16, 28.76], [9.36, 3.79, 28.96], [8.78, 1.36, 45.08], [8.36, 2.74, 45.08], [8.38, 2.79, 41.77], [8.79, 1.41, 41.78], [8.77, 1.39, 38.48], [8.36, 2.77, 38.48], [8.36, 2.77, 35.27], [8.78, 1.4, 35.27], [8.75, 1.32, 32.11], [8.33, 2.7, 32.16], [8.38, 2.77, 28.89], [8.77, 1.37, 28.92], [3.47, 6.74, 45.08], [7.81, 0.34, 45.08], [7.83, 0.4, 41.77], [3.48, 6.8, 41.78], [12.2, 6.78, 38.48], [7.81, 0.38, 38.48], [7.81, 0.38, 35.27], [12.2, 6.78, 35.27], [3.44, 6.7, 31.9], [7.78, 0.3, 31.95], [7.83, 0.37, 28.56], [3.48, 6.77, 28.47], [9.88, 6.15, 45.08], [9.47, 7.52, 45.08], [9.48, 7.58, 41.77], [9.9, 6.2, 41.78], [9.88, 6.18, 38.48], [9.46, 7.56, 38.48], [9.47, 7.56, 35.27], [9.88, 6.18, 35.27], [9.85, 6.1, 31.86], [9.44, 7.48, 31.77], [9.48, 7.54, 28.3], [9.88, 6.16, 28.38]], "largest_force_eV_per_A": 0.065}, "notes_on_the_results": {"warnings": ["CaGa₄O₇'s bare levels, and so the dipole, are those of its partly filled plane, and may be far from a real surface's. So may the line-up, where the crystals hardly bond.", "Alone, the slab of CaGa₄O₇ has rearranged, moving an atom of O by 1.4 Å. Its bare levels are that slab's, and the work is measured against it."]}, "run_times": ["structure search with the learned potential PET-MAD and D3 (252 atoms): 1,022 s on 16 vCPUs (Intel Xeon).", "r²SCAN+rVV10 potentials and edges of a bulk crystal in our DFT code, 2 runs (4 to 24 atoms): 3 to 10 s each on 16 vCPUs (AMD EPYC).", "HSE06 band edges of a bulk crystal in our DFT code (24 atoms): 11 s on 60 vCPUs (AMD EPYC).", "HSE06 band edges of a bulk crystal in our DFT code (4 atoms): 4 s on 16 vCPUs (AMD EPYC).", "r²SCAN+rVV10 relaxation of a slab in our DFT code, 3 runs (96 to 252 atoms): 74 to 222 s each on 16 vCPUs (AMD EPYC).", "r²SCAN+rVV10 single point of a slab in our DFT code, 3 runs (96 to 252 atoms): 84 to 420 s each on 16 vCPUs (AMD EPYC)."]}